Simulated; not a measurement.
{"property": "local vibrational modes of a defect", "host": "zinc-blende InP", "formula": "InP", "defect": "a vacancy of In paired with an interstitial H", "symbol": "v_In–H_i", "charge": "-2", "space_group_of_the_host": "F-43m", "series": ["Local modes of an interstitial H paired with another defect, in zinc-blende InP", "Local modes of v_In–H_i in zinc-blende InP, by charge", "Local modes of v_In–H_i(-2) across hosts"], "method": "Every value is calculated by DFT, and not measured, in the plane-wave PAW program VASP 6.6.1, and is in the meta-GGA r²SCAN unless it's under another method's name. The cell has 64 sites, on the lattice of r²SCAN in our DFT code, with a shifted 2×2×2 k-mesh, a cutoff of 500 eV and the PAW files H_GW, In_d and P_GW. Its charge has a uniform background, and its forces no correction for that. Each run began with a rough one in PBEsol, from neutral atoms, whose mismatch in charge can set off a BRMIX warning there. The form and spin that it starts from were the lowest at this charge in HSE06, in a search of many sites, shapes and spins in our DFT code, on an earlier build, in which this charge is stable for some Fermi levels. That leaves out states whose carrier spreads into the host's bands. Such a search misses a lower form in about 4% of cases. r²SCAN relaxed that start, and moved the light atom (H#1) by ±0.02 Å along three axes. The other force constants began as the perfect supercell's in r²SCAN, with guessed springs for new bonds. Those that a local mode needs were then calculated, by further moves along it, until at least 95% of it lay along calculated moves. That analysis is by our own code. To compare methods, r²SCAN, the screened hybrid HSE06 and the GGAs PBEsol and RPBE were each set to relax the defect in a cell of 64 sites with one k-point, and to move it there along the highest of those modes, up to three (only the highest of a degenerate set), allowing for a small change in their shape. All keep that one lattice. Each method's own would change its values. A stretch's anharmonic levels solve Schrödinger's equation on r²SCAN's curve along that mode alone. That leaves out its coupling to bends, rotation and the neighbours' own motion, which matters most for H between two atoms or in a strong hydrogen bond. There is no dispersion term, spin–orbit coupling, temperature or zero-point expansion of the lattice.", "lab_check": "For modes of H, r²SCAN passed a check against 43 measured lines, mostly stretches, in Si, Ge, III–V and II–VI compounds and oxides. Taking the anharmonic fundamental where one is given, it was 3.3% off on average and 12% at worst, and its changes between defects in one host were 15% off, with the right sign in all 61 that were over 3%. Ten of those stretches have only a harmonic value, which was 5% too high on average. With the same anharmonic shifts, HSE06 was about 4% off (mostly too high), PBEsol 6% (mostly too low) and RPBE 3%. Over both H and heavier atoms, 45 isotope shifts were 4.6% off. Most of the measured lines were read in abstracts, reviews and tables, and no mode in a gap of the host's bands was among them.", "known_error": "No larger cell was tried in this host. In silicon, a cell of this size with this k-mesh mostly gave wavenumbers up to 3% lower than one of 216 sites, and another structure for H beside Pt or Ag. Harder PAW files at 950 eV changed 115 defects' modes by 0.5% on average and 7% at most. Moving every atom changed three defects' by at most 0.2%. A mode near a band's edge can count as local in one cell and not in another, and one can be missed if it's weakly localised, above all in a gap, or if it lies mostly on a displaced neighbour. Under 1,000 cm⁻¹ HSE06's values, which come from its forces, are now and then rough. ", "definitions": "A local mode here lies outside the perfect crystal's phonon bands (over 1% above their top, or in a gap and 2.5% clear of them), and has at least 30% of its kinetic energy on the light atoms and their neighbours. The defect's other atoms may have modes of their own, which are given apart, and only where they were calculated and lie over 2% above the bands. The point group is that of the atoms within about 3 Å of the defect, to 0.05 Å. Modes that it makes degenerate are given as one, at their mean, since the cell's shape and its k-points can split them, and can lower the point group too. Wavenumbers are harmonic unless they're called anharmonic, and are for each element's commonest isotope. Whether a mode shows in infrared absorption or Raman scattering isn't calculated. A light atom's force constants and own wavenumbers are with every other atom held, along its three principal axes, and aren't lines of a spectrum. Its quartiles are those of the wavenumbers among which its kinetic energy along that axis is shared once all atoms move. Inside the host's bands these are rough, since they rest mostly on the perfect crystal's force constants, and are no sharp lines. A small v is a vacancy.", "structure_in_r²SCAN": {"shape": "One H lies between the sites, with 1 P at 1.42 Å. A 4-fold site of In is empty, 1.29 Å from the H.", "point_group": "C3v", "atoms_Å": {"H#1": "0.000 0.000 0.000", "P#2": "-0.819 -0.818 0.819", "In#3": "0.807 -2.224 2.225", "In#4": "-2.225 -2.224 -0.807", "In#5": "-2.225 0.808 2.224"}, "largest_force_left_eV/Å": 0.007}, "electrons_in_r²SCAN": {"net_spin_μB": 0, "least_gap_within_one_spin_at_the_k_point_eV": 1.76, "energies_of_other_net_spins_above_it_unrelaxed_with_64_sites_and_one_k_point_eV": {"2 μB": 1.82}}, "top_of_the_host's_phonon_bands_in_r²SCAN": "341 cm⁻¹, from the force constants of a perfect cell of 216 sites. Those lack the long-range field of the longest longitudinal optical waves, which may lie higher, or in a gap. Without that field a gap among the optical bands can also close, and a mode in it then isn't listed.", "local_modes": [{"r²SCAN_wavenumber_cm⁻¹": 2358, "degeneracy": 1, "lies": "591% above the host's phonon bands", "motion": "It mainly stretches P#2–H#1.", "shares_of_its_kinetic_energy": {"H#1": 0.97, "P#2": 0.03}, "moves_for_a_longest_of_1": {"H#1": "0.58 0.58 -0.58"}, "changes_of_bonds_with_those_moves": {"H#1–P#2": 1.03}, "direction_of_H#1's_move": "0° from a ⟨111⟩ direction", "isotopes_in_r²SCAN": [{"change": "D in place of H at H#1", "wavenumber_cm⁻¹": 1694, "shift_cm⁻¹": -664.0, "ratio_of_H's_to_D's": 1.392}], "anharmonic_in_r²SCAN": {"fundamental_cm⁻¹": 2251, "change_from_the_harmonic_%": -4.5, "first_overtone_cm⁻¹": 4393, "fundamental_with_D_cm⁻¹": 1639, "ratio_of_H's_to_D's": 1.374, "change_in_P#2–H#1_in_Å_and_energy_in_eV": ["-0.308 1.659", "-0.154 0.311", "0.000 0.000", "0.154 0.182", "0.308 0.565", "0.462 0.993"]}, "by_method_with_64_sites_and_one_k_point_cm⁻¹": {"r²SCAN": 2371, "HSE06": 2385, "PBEsol": 2227, "RPBE": 2320}, "methods'_range_as_%_of_their_mean": 6.8}, {"r²SCAN_wavenumber_cm⁻¹": 592, "degeneracy": 2, "split_in_this_cell_into_cm⁻¹": [594, 591], "lies": "74% above the host's phonon bands", "motion": "H#1 moves across its bond to P#2: a bend, or wag.", "shares_of_its_kinetic_energy": {"H#1": 0.94, "P#2": 0.06}, "isotopes_in_r²SCAN": [{"change": "D in place of H at H#1", "wavenumber_cm⁻¹": 437, "shift_cm⁻¹": -154.9, "ratio_of_H's_to_D's": 1.354}], "by_method_with_64_sites_and_one_k_point_cm⁻¹": {"r²SCAN": 616, "HSE06": 625, "PBEsol": 582, "RPBE": 595}, "methods'_range_as_%_of_their_mean": 7.1}, {"r²SCAN_wavenumber_cm⁻¹": 211, "degeneracy": 1, "lies": "in the gap between the host's phonon bands, from 179 to 295 cm⁻¹", "motion": "It's mostly a motion of other atoms, with under a tenth of its kinetic energy on H#1.", "shares_of_its_kinetic_energy": {"P#2": 0.65, "In#4": 0.09, "In#5": 0.09, "In#3": 0.09, "H#1": 0.02}, "moves_for_a_longest_of_1": {"H#1": "-0.58 -0.57 0.56", "P#2": "-0.58 -0.57 0.57", "In#3": "-0.07 0.13 -0.13", "In#4": "0.13 0.13 0.07", "In#5": "0.13 -0.07 -0.13"}, "isotopes_in_r²SCAN": [{"change": "D in place of H at H#1", "wavenumber_cm⁻¹": 209, "shift_cm⁻¹": -2.2, "ratio_of_H's_to_D's": 1.01}], "by_method_with_64_sites_and_one_k_point_cm⁻¹": {"r²SCAN": 201, "HSE06": 203, "PBEsol": 201, "RPBE": 200}, "methods'_range_as_%_of_their_mean": 1.5}], "light_atoms_in_r²SCAN": [{"atom": "H#1", "neighbours_Å": {"P#2": 1.418}, "principal_axes": [{"axis": "-0.58 -0.58 0.58", "force_constant_eV/Å²": 20.0, "own_wavenumber_cm⁻¹": 2321, "quartiles_cm⁻¹": [2360, 2360, 2360]}, {"axis": "0.12 0.64 0.76", "force_constant_eV/Å²": 1.24, "own_wavenumber_cm⁻¹": 579, "quartiles_cm⁻¹": [590, 590, 590]}, {"axis": "-0.81 0.51 -0.30", "force_constant_eV/Å²": 1.23, "own_wavenumber_cm⁻¹": 576, "quartiles_cm⁻¹": [590, 590, 590]}], "harmonic_zero_point_energy_saved_by_D_meV": 62}], "bonds_by_method_with_64_sites_and_one_k_point_Å": {"H#1–P#2": {"r²SCAN": 1.417, "HSE06": 1.417, "PBEsol": 1.439, "RPBE": 1.425}}, "host_crystal": {"primitive_cell_Å": ["2.9534 -2.9534 0.0000", "-2.9534 0.0000 -2.9533", "2.9534 2.9534 0.0000"], "supercell_matrices": {"64 sites": [[-2, -4, -2], [-2, 0, 2], [-2, 0, -2]]}}, "run_times": ["r²SCAN relaxation, force constants and local modes, in VASP, in the small cell, on a 2×2×2 k-mesh (64 atoms): 3,868 s on 32 vCPUs (AMD EPYC).", "r²SCAN relaxation and displacements, in VASP, in the small cell (64 atoms): 944 s on 16 vCPUs (AMD EPYC).", "HSE06 relaxation and displacements, in VASP, in the small cell (64 atoms): 3,224 s on 32 vCPUs (AMD EPYC).", "PBEsol relaxation and displacements, in VASP, in the small cell (64 atoms): 524 s on 16 vCPUs (AMD EPYC).", "RPBE relaxation and displacements, in VASP, in the small cell (64 atoms): 568 s on 16 vCPUs (AMD EPYC).", "r²SCAN single point at another spin, in VASP, in the small cell (64 atoms): 236 s on 16 vCPUs (AMD EPYC)."]}